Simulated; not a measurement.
{"reaction": "Pt(CH3)3Cp + HCOOH → Pt(HCOO)(CH3)2Cp + CH4", "what": "Protolysis in the gas: the HCOO of HCOOH takes the place of CH3 on Pt, and that leaves with its H.", "abbreviations": {"Cp": "cyclopentadienyl, C5H5", "HCOO": "formate"}, "about": "One reaction of two uncharged molecules in the gas. The first is a precursor for atomic layer or chemical vapour deposition, a fragment of one or the product of its earlier exchanges, and the other a co-reactant, etchant, by-product or radical that it may meet. Such reactions run where doses overlap, and are only analogues of those on a surface. The reaction was listed by rule, so the same pair may react faster in another way, and its molecules may never have been made. Each is taken as a monomer, though some, such as BH3 and many of Al's, dimerise. Formulas show which atoms are joined, and no multiple bonds.", "method": {"program": "PySCF 2.15.1, in Gaussian basis sets with density fitting. Elements beyond Kr have scalar-relativistic core potentials, and lighter ones no relativity.", "search": "The learned potential OrbMol-v2 searched each molecule's shapes, conformers and spins. It sought the path from random guesses with the bonds half made, and by drawing the free molecules together, and followed each saddle down on both sides. Isomers of one complex are taken to interconvert freely.", "structures": "The lowest few forms of each molecule and the lowest path's saddles were relaxed in ωB97X-D3(BJ), in def2-TZVP with def2-SVP on C and H. So were that path's intermediates, and the reactants' complex and the deepest one where the potential binds them by over 34 kJ/mol, in one whole spin. That functional also gave the harmonic vibrations (by finite differences), the dipoles, the Mayer bond orders and the Hirshfeld charges, whose free atoms are spherical, spin-restricted Hartree–Fock ones.", "energies": "Single points on those structures in def2-TZVPD, with no counterpoise correction. ωB97M-V is the main method, and each molecule has the spin that is lowest in it. Open shells are unrestricted, and so is a singlet saddle, pair's complex or molecule with a partly filled d shell, where ωB97X-D3(BJ) finds that lower. Those states were tested for stability only in that functional, from which the others start. The d⁰ molecules of Cr, Ru and Os were tested too, unless a doubt says otherwise, but are taken as open shells only where all four functionals prefer that by 8 kJ/mol or more, since exact exchange favours it. Other singlet molecules are restricted and untested. r²SCAN has no exact exchange, and usually puts barriers too low. Spin–orbit coupling is left out, but for the levels of free O, OH and halogen atoms, which are from separate first-order PBE0 runs in our DFT code.", "thermal_terms": "Ideal gases at 1 bar, of rigid rotors with unscaled harmonic vibrations, each in one conformer. The entropy of modes under about 100 cm⁻¹ is damped by Grimme's formula. All the methods share these terms.", "rates": "Transition-state theory from the free reactants over each saddle, with Eckart's tunnelling. That is in series with their meeting, as hard spheres 5 Å across, and with the products' parting, by detailed balance with such a meeting (or for a single product, with its falling apart at kT/h). They're forward rates, in the limit of high pressure, with any complex in a steady state. An error of 10 kJ/mol changes one eightfold at 300 °C. The shared entropies' error can be tenfold too, and isn't in the spread."}, "known_errors": ["Against measurements on small molecules, ωB97M-V missed three of our five marks. Its reaction enthalpies are off by 7 kJ/mol on average (8%) in 27 cases with no transition metal, which passed, and by 20 (24%) in 14 with one, which missed. Its 16 rates of abstraction are off threefold on average, which passed. Its 12 other rates are off twentyfold, and their changes between like cases by 106%, which missed. The worst are its only two of transition metals: Ti(NMe2)4 with NH3 is ten million times too slow, for no known reason, and Fe(CO)4 with H2, which changes spin, 20,000 times too fast. Its 20 activation energies are off by 7 kJ/mol (42%), which missed. In that order CCSD(T), which lacks that Ti case, is off by 6%, 16%, elevenfold, eightfold and 21%. Four more cases have no calculated rate. Nearly all the rates are of silanes and germanes, and none is of Mo, W, Ru, Rh or Ir, nor of an exchange between centres, a silylation, an addition to an oxo or a transfer of O.", "In 47 random cases with a rate, most of them small, a separate search from other random starts gave one over ten times higher in 1 (2%), by 300,000 times, and over ten times lower in 2.", "DFT refines only the potential's lowest saddle for a stage, unless that fails. "], "molecules": {"Pt(CH3)3Cp": {"spin": "singlet", "reacting_bonds": ["Pt–C 2.05 Å, order 0.94"], "charges_e": ["Pt +0.49"], "dipole_D": 1.34, "symmetry_number": 1}, "HCOOH": {"spin": "singlet", "reacting_bonds": ["H–O 0.97 Å, order 0.95"], "dipole_D": 1.52, "symmetry_number": 1}, "Pt(HCOO)(CH3)2Cp": {"spin": "singlet", "reacting_bonds": ["Pt–O 2.05 Å, order 0.54; summed over that group's 2 donor atoms, 0.62"], "charges_e": ["Pt +0.55"], "dipole_D": 4.18, "symmetry_number": 1}, "CH4": {"spin": "singlet", "reacting_bonds": ["H–C 1.10 Å, order 1.00"], "dipole_D": 0.0, "symmetry_number": 12}}, "reaction_enthalpy_at_298_K_kJ_mol": {"ωB97M-V": -27.5, "PW6B95-D3(BJ)": -33.1, "PBE0-D3(BJ)": -23.8, "r²SCAN-D4": -37.7, "range": "13.9 kJ/mol, 46% of their mean size", "signs": "agree"}, "of_which_zero_point_kJ_mol": -3.2, "reaction_entropy_at_298_K_J_mol_K": -46.0, "ωB97M-V_reaction_free_energy_at_1_bar_kJ_mol": {"100 °C": -10.3, "200 °C": -5.7, "300 °C": -1.1, "400 °C": 3.5}, "paths": [{"whole_spin": "singlet", "tries": 240, "path": "The lowest found. A lower one may exist.", "stages": [{"saddle_between": "the reactants' complex and the products' complex, by descents on the potential, whose saddle is like this one", "imaginary_mode_cm-1": "1348i", "enthalpy_over_the_free_reactants_at_298_K_kJ_mol": {"ωB97M-V": 125.2, "PW6B95-D3(BJ)": 127.9, "PBE0-D3(BJ)": 111.6, "r²SCAN-D4": 90.1, "range": "37.8 kJ/mol, 33% of their mean size", "signs": "agree"}, "of_which_zero_point_kJ_mol": -8.6, "entropy_at_298_K_J_mol_K": -184.7, "parting": ["Pt–C 2.29 Å, order 0.48", "H–O 1.25 Å, order 0.44"], "forming": ["Pt–O 2.19 Å, order 0.32; summed over that group's 2 donor atoms, 0.34", "H–C 1.43 Å, order 0.43"], "charge_on_the_first_reactants_atoms_e": 0.13, "structure_Å": "Pt 0.00 0.00 0.00; C 1.85 -0.16 1.34; H 2.02 -1.17 0.93; H 2.06 -0.28 2.42; H 2.62 0.51 0.93; C 0.01 2.00 -0.26; H 0.95 2.40 0.15; H -0.08 2.24 -1.32; H -0.85 2.39 0.30; C 1.36 -0.12 -1.50; H 1.74 -1.16 -1.53; H 2.20 0.55 -1.33; H 0.92 0.11 -2.49; C -2.48 -2.26 -0.79; H -2.67 -3.31 -0.58; C -3.40 -1.16 -0.47; H -4.35 -1.27 0.05; C -2.83 0.01 -0.86; H -3.24 1.01 -0.73; C -1.48 -0.27 -1.43; H -1.22 0.26 -2.36; C -1.39 -1.75 -1.43; H -0.56 -2.33 -1.86; O -1.46 0.07 1.63; C -1.07 0.68 2.65; H -1.80 0.85 3.46; O 0.10 1.13 2.82; H 0.79 0.57 1.93"}]}], "rates": {"°C": [100, 200, 300, 400], "log10_rate_constant_cm3_per_molecule_and_s": {"ωB97M-V": [-33.0, -29.4, -26.9, -25.1], "PW6B95-D3(BJ)": [-33.4, -29.7, -27.2, -25.4], "PBE0-D3(BJ)": [-31.1, -27.9, -25.7, -24.1], "r²SCAN-D4": [-28.1, -25.5, -23.7, -22.4], "range": [5.3, 4.2, 3.5, 3.0]}, "ωB97M-V_log10_chance_per_collision": [-23.5, -20.0, -17.6, -15.8], "ωB97M-V_limited_at_300_°C_by": "a saddle", "ωB97M-V_tunnelling_factor_at_the_highest_saddle": [4.3, 2.2, 1.7, 1.5]}, "run_times": ["search over shapes, conformers and spins, with the learned potential OrbMol-v2, 4 runs (5 to 23 atoms): 9 to 255 s each on 4 vCPUs (AMD EPYC, Intel Xeon).", "ωB97X-D3(BJ) relaxations and vibrations, and single points in four functionals, in PySCF, 2 runs (23 atoms): 1,538 to 2,439 s each on 8 vCPUs (AMD EPYC).", "ωB97X-D3(BJ) relaxations and vibrations, and single points in four functionals, in PySCF, 2 runs (5 atoms): 15 to 63 s each on 4 vCPUs (AMD EPYC).", "search for a reaction's path, with the learned potential OrbMol-v2, 2 runs (28 atoms): 1,705 to 2,206 s each on 16 vCPUs (AMD EPYC, Intel Xeon).", "ωB97X-D3(BJ) saddle search and vibrations, and single points in four functionals, in PySCF (28 atoms): 2,253 s on 16 vCPUs (AMD EPYC)."]}